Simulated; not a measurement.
{"formula": "Y2MgRh4Sn3", "space_group": "P-4m2", "property": "plasma frequency and Fermi velocity", "method": {"name": "r²SCAN", "program": "The DFT code and BoltzTraP2 26.3.1", "known_error": "In our tests on 28 metals, its plasma frequencies missed the measured ones by 13% in the median and were mostly too high, most of all in the magnets Fe and FeSn, at 1.7 and 2.6 times the measured."}, "notes": ["BoltzTraP2 interpolated the bands from 654 irreducible k-points. The sums over the Fermi surface are at 300 K, without spin–orbit coupling. The plasma frequency is Drude's, unscreened. All electrons are taken to have one mean free path λ, which isn't calculated. Correlations that make electrons heavier are left out."], "values": {"plasma_frequency_eV": 3.93, "rms_fermi_velocity_1e5_m_per_s": 4.63, "resistivity_times_mean_free_path_1e-16_ohm_m2": 15.6, "lowest_plasma_frequency_eV": 3.65, "highest_plasma_frequency_eV": 4.06, "resistivity_times_mean_free_path_along_best_axis_1e-16_ohm_m2": 14.1, "resistivity_times_mean_free_path_along_worst_axis_1e-16_ohm_m2": 19.9}, "structure": {"cell": {"a": 4.245, "c": 11.298}, "sites": [["Y", "2g", 0, 0.5, 0.2491], ["Mg", "1a", 0, 0, 0], ["Rh", "1c", 0.5, 0.5, 0.5], ["Rh", "1d", 0, 0, 0.5], ["Rh", "2g", 0, 0.5, 0.858], ["Sn", "1b", 0.5, 0.5, 0], ["Sn", "2g", 0, 0.5, 0.6307]], "relaxed_in": "r²SCAN", "starting_structure": "a guess, made by putting other elements into a known structure and scaling its cell"}, "ground_state": {"method": "r²SCAN", "program": "dft", "energy_above_hull_meV_per_atom": 128, "magnetic_order": "none"}, "notes_on_the_results": {"notes": ["The plasma frequency is 4.06 eV in the ab plane and 3.65 along c, with a root mean square of 3.93. On their own k-mesh, these sums have 0.56 states per eV and atom at the Fermi level.", "The resistivity times λ is 14.1 × 10⁻¹⁶ Ω m² in the ab plane and 19.9 along c, with a harmonic mean of 15.6."]}, "run_times": {"this_property": ["r²SCAN single point with band energies (10 atoms, 256 k-points, bands at 50 k-points): 24 s on 4 vCPUs (AMD EPYC).", "r²SCAN single point with band energies, 6 runs (10 atoms, 256 k-points): from 12 s (bands at 105 k-points) to 34 s (bands at 654 k-points) on 16 vCPUs (AMD EPYC), summing to 2.5 min.", "BoltzTraP2, band interpolation and Boltzmann transport, 4 runs (10 atoms, 8 bands): from 3 s (50 irreducible k-points) to 7 s (654 irreducible k-points) on 4 vCPUs (AMD EPYC), summing to 18 s.", "Together these used 43 vCPU-minutes."]}}